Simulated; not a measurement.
{"title": "Diffusion of P through MoSi₂, as an interstitial", "series": ["Light impurities in MoSi₂, between the sites", "P in silicides, between the sites"], "method": "Plane-wave PAW DFT in VASP 6.6.1, in a neutral periodic cell of the ideal crystal, of fixed size, with no spin–orbit coupling. The supercells have no spin, though PBEsol tested the guest's main structures for a moment. The learned potentials PET-OMat-S 1.0 and PET-MAD-S 1.6 proposed structures and shaped the optimiser's steps, and give none of the values. r²SCAN relaxed them with quicker settings: a coarse 2×2×2 k-mesh, a smearing of 0.2 eV, a cutoff of 400 eV, and softer PAW datasets, some with fewer semicore shells. Those also gave the guest's force constants, by central differences with the host held still. Its final energies are single points at 500 eV, with the recommended or harder datasets, on a 4×4×4 mesh in the coarse mesh's density (Harris's energy), extrapolated from a smearing of 0.1 eV to none. For those each structure was given any symmetry that it had within 0.1 Å, and stretched to those datasets' lattice, which was relaxed at 800 eV. r²SCAN+rVV10, PBEsol and RPBE gave single points at those structures on the coarse mesh, stretched to each one's own lattice (for r²SCAN+rVV10 only to first order, by the pressure), and take r²SCAN's correction for the mesh and its force constants. Each relaxed its own gases and elements.", "search": "Between them the potentials found 10 forms and tried 82 paths. r²SCAN's runs on those that could matter numbered 17 for single points, 2 for relaxations and 3 for searches for saddles. Each new saddle that converged was followed down to its ends. Twenty random cases were searched again, harder and from another seed but with the same potentials. They gave no path that was over 0.02 eV (1%) lower. The guest may push out a host atom that stays near, but the crystal has no other defect. In a real film, grain boundaries are often much faster than the lattice.", "definitions": "A migration barrier is the highest saddle of the lowest path found on which the guest can travel without end in those directions, over its lowest form. Directions are on the conventional cell's three axes. The diffusivity is a lone interstitial's, from harmonic transition-state theory for each hop found, summed over the crystal's network of them. It counts only the guest's own vibrations, and leaves out the host's, tunnelling, recrossing, expansion, melting and changes of phase. The theory fails where a barrier is under a few kT, and an error of 0.1 eV is 0.75 decades at 400 °C. The activation energy and D₀ are those of the tangent to ln D against 1/kT. The permeability is the interstitials' steady flux times a film's thickness, with 1 bar of each named gas on one side and no guest on the other. It assumes a dilute solution, surfaces in equilibrium with the gases, and that no compound of the guest forms, so under a reactive gas it's only a coefficient, to be scaled down to the guest's real activity. A relaxation volume is the defect's swelling of the crystal at a fixed shape: the rise in the cell's pressure times its volume, over the bulk modulus for an even scaling of the perfect crystal. A free crystal's can differ much where the crystal is anisotropic or its atoms shift under pressure, and a small one even in sign. The strain energy is roughly what the even swelling would release, and hasn't been taken off.", "known_errors": "We found no sound measurement for this sort of guest and host, so these values are unchecked. In tests, a still finer mesh moved barriers by up to 0.04 eV (3%) in eight cases, harder datasets at 600 eV by up to 0.01 eV (1%) in six, and a self-consistent density by as much in five. The fine mesh's own correction can be 0.2 eV (about 10%), so the path that the coarse one chose may not be quite the lowest. The cell's size wasn't tested. Relaxation volumes come from the coarse mesh, and were up to 12% off for five interstitials, and probably about 20% for copper's vacancy, though one doubtful test gave 50%. A hop that seemed to lie well under the highest had only one single point, which can miss its top.", "doubts": ["Some of these results are doubtful; see the notes after them."], "host": {"name": "MoSi₂", "structure": "tetragonal MoSi₂ type", "space_group": "I4/mmm (139)", "r²SCAN lattice constants, Å": [3.204, 3.204, 7.823], "r²SCAN bulk modulus, under a uniform stretch with no relaxation, GPa": 222, "supercell": "192 sites, about 15 Å or more from their images", "formation energy, eV per atom": {"r²SCAN": -0.46, "r²SCAN+rVV10": -0.49, "PBEsol": -0.6, "RPBE": -0.47}, "r²SCAN mean Bader charges, e": {"Mo": 0.13, "Si": -0.07}}, "traps": "In r²SCAN, the Mo vacancy binds this guest by 3.82 eV. In r²SCAN, the Si vacancy binds this guest by 7.79 eV. With vacancies in equilibrium, r²SCAN has at most about 10^-40 of the guests as interstitials at 400 °C. So a measured diffusivity would be that much lower, unless the guest moves faster with vacancies, which wasn't calculated. Such traps lower the effective diffusivity, but not the steady permeation by interstitials.", "values": {"migration barrier along [0 0 1], eV": {"static": {"r²SCAN": 1.28, "r²SCAN+rVV10": 1.34, "PBEsol": 1.43, "RPBE": 1.25}, "with zero-point energies": {"r²SCAN": 1.26, "r²SCAN+rVV10": 1.32, "PBEsol": 1.41, "RPBE": 1.23}}, "migration barrier in all three dimensions, eV": {"static": {"r²SCAN": 1.42, "r²SCAN+rVV10": 1.48, "PBEsol": 1.59, "RPBE": 1.41}, "with zero-point energies": {"r²SCAN": 1.4, "r²SCAN+rVV10": 1.46, "PBEsol": 1.58, "RPBE": 1.39}}, "agreement": "r²SCAN, r²SCAN+rVV10, PBEsol and RPBE put the lowest static barrier from 1.25 to 1.43 eV, a spread of 14% of r²SCAN's value.", "diffusivity in the fastest direction": {"direction, in r²SCAN at 400 °C": "along [0 0 1]", "log₁₀ D, with D in m²/s": {"100 °C": {"r²SCAN": -23.2, "r²SCAN+rVV10": -23.9, "PBEsol": -24.8, "RPBE": -22.6}, "400 °C": {"r²SCAN": -15.6, "r²SCAN+rVV10": -15.9, "PBEsol": -16.4, "RPBE": -15.2}, "800 °C": {"r²SCAN": -12.0, "r²SCAN+rVV10": -12.2, "PBEsol": -12.5, "RPBE": -11.8}}, "activation energy at 400 °C, eV": {"r²SCAN": 1.28, "r²SCAN+rVV10": 1.33, "PBEsol": 1.4, "RPBE": 1.23}, "log₁₀ D₀ at 400 °C, with D₀ in m²/s": {"r²SCAN": -6.0, "r²SCAN+rVV10": -6.0, "PBEsol": -5.9, "RPBE": -6.0}}, "diffusivity in the slowest direction": {"direction, in r²SCAN at 400 °C": "within the (0 0 1) plane", "log₁₀ D, with D in m²/s": {"100 °C": {"r²SCAN": -25.6, "r²SCAN+rVV10": -26.3, "PBEsol": -27.6, "RPBE": -25.3}, "400 °C": {"r²SCAN": -17.2, "r²SCAN+rVV10": -17.6, "PBEsol": -18.2, "RPBE": -17.0}, "800 °C": {"r²SCAN": -13.3, "r²SCAN+rVV10": -13.5, "PBEsol": -13.8, "RPBE": -13.1}}, "activation energy at 400 °C, eV": {"r²SCAN": 1.4, "r²SCAN+rVV10": 1.46, "PBEsol": 1.55, "RPBE": 1.38}, "log₁₀ D₀ at 400 °C, with D₀ in m²/s": {"r²SCAN": -6.7, "r²SCAN+rVV10": -6.7, "PBEsol": -6.5, "RPBE": -6.7}}, "log₁₀ of the permeability in the fastest direction, in atoms m⁻¹ s⁻¹": {"under P₂": {"100 °C": {"r²SCAN": -63.7, "r²SCAN+rVV10": -62.3, "PBEsol": -58.9, "RPBE": -62.6}, "400 °C": {"r²SCAN": -27.2, "r²SCAN+rVV10": -26.4, "PBEsol": -24.5, "RPBE": -26.5}, "800 °C": {"r²SCAN": -10.1, "r²SCAN+rVV10": -9.6, "PBEsol": -8.4, "RPBE": -9.7}}, "under PH₃ and H₂": {"100 °C": {"r²SCAN": -70.1, "r²SCAN+rVV10": -68.7, "PBEsol": -66.5, "RPBE": -66.7}, "400 °C": {"r²SCAN": -28.2, "r²SCAN+rVV10": -27.5, "PBEsol": -26.3, "RPBE": -26.4}, "800 °C": {"r²SCAN": -8.6, "r²SCAN+rVV10": -8.2, "PBEsol": -7.5, "RPBE": -7.5}}}}, "the lowest form, in r²SCAN": {"form": "The guest lies 1.73 Å from the nearest site, which is one of Si.", "guest's nearest atoms' distances, Å": {"Si": [2.18, 2.18, 2.18, 2.18], "Mo": [2.51, 2.51, 2.51, 2.51]}, "guest's Bader charge, e": -2.2, "guest's Bader volume, Å³": 16.5, "quanta of the guest's vibrations, meV": [42, 55, 55], "relaxation volume, Å³": 17.2, "strain energy of the fixed cell, eV": 0.08, "atoms around the guest (x y z from it, Å)": "Si 0.00 -2.07 -0.69; Si -2.07 0.00 0.69; Si 0.00 2.07 -0.69; Si 2.07 0.00 0.69; Mo 0.00 1.62 1.92; Mo 1.62 0.00 -1.92; Mo -1.62 0.00 -1.92; Mo 0.00 -1.62 1.92"}, "the highest saddle for travel along [0 0 1], in r²SCAN": {"on a hop in which": "the guest moves 2.91 Å, an atom of Si moves 1.39 Å and an atom of Si moves 1.39 Å", "form": "The guest lies 1.32 Å from the nearest site, which is one of Si. Sites with no atom of their own within 0.7 Å: Si (1.3 Å from the guest), Si (1.3 Å from the guest). An atom of Si (2.1 Å from the guest) lies off the sites, or shares one. An atom of Si (2.1 Å from the guest) lies off the sites, or shares one.", "guest's nearest atoms' distances, Å": {"Si": [2.1, 2.1], "Mo": [2.27, 2.27, 2.53, 2.53]}, "guest's Bader charge, e": -1.49, "guest's Bader volume, Å³": 15.6, "quanta of the guest's vibrations across the path, meV": [51, 60], "relaxation volume, Å³": 24.1, "strain energy of the fixed cell, eV": 0.16, "atoms around the guest (x y z from it, Å)": "Si 1.13 0.00 1.77; Si 1.13 0.00 -1.77; Mo -1.46 1.74 0.00; Mo -1.46 -1.74 0.00; Mo 1.90 -1.68 0.00; Mo 1.90 1.68 0.00; Si -2.95 0.00 -1.31; Si -2.95 0.00 1.31; Si -1.33 -1.59 -2.62; Si -1.33 1.59 -2.62; Si -1.33 -1.59 2.62; Si -1.33 1.59 2.62"}, "the highest saddle for travel in all three dimensions, in r²SCAN": {"on a hop in which": "the guest moves 3.08 Å, an atom of Si moves 1.43 Å and an atom of Si moves 1.43 Å", "form": "The guest lies 1.31 Å from the nearest site, which is one of Si. Sites with no atom of their own within 0.7 Å: Si (1.3 Å from the guest), Si (1.3 Å from the guest). An atom of Si (2.1 Å from the guest) lies off the sites, or shares one. An atom of Si (2.1 Å from the guest) lies off the sites, or shares one.", "guest's nearest atoms' distances, Å": {"Si": [2.09, 2.09], "Mo": [2.25, 2.38, 2.38, 2.54]}, "guest's Bader charge, e": -1.52, "guest's Bader volume, Å³": 15.7, "quanta of the guest's vibrations across the path, meV": [57, 58], "relaxation volume, Å³": 24.4, "strain energy of the fixed cell, eV": 0.16, "atoms around the guest (x y z from it, Å)": "Si -0.16 1.07 1.79; Si -1.07 0.16 -1.79; Mo 1.59 -1.59 0.00; Mo 1.53 1.82 0.04; Mo -1.82 -1.53 -0.04; Mo -1.80 1.80 0.00; Si 1.45 -1.45 -2.62; Si 1.45 -1.45 2.62; Si 3.07 0.14 -1.31; Si -0.14 -3.07 1.31; Si -0.11 -3.10 -1.31; Si 3.10 0.11 1.31; Si 1.44 1.73 -2.62; Si -1.73 -1.44 2.62"}, "path": {"about": "These hops can be repeated without end, with any steps between forms that differ by under 0.35 Å, which are taken to have no barrier and aren't listed. Energies here are r²SCAN's with the quicker settings, which can be 0.1 eV or more off, over form A, which is the lowest. A form with no energy wasn't fully relaxed in DFT, and its shape may be a learned potential's.", "forms": {"A": {"energy, eV": 0.0, "form": "The guest lies 1.73 Å from the nearest site, which is one of Si.", "guest's nearest atoms' distances, Å": {"Si": [2.18, 2.18, 2.18, 2.18], "Mo": [2.51, 2.51, 2.51, 2.51]}}, "B": {"energy, eV": null, "form": "The guest is on a site of Si, 0.6 Å from its centre. An atom of Si (2.1 Å from the guest) lies off the sites, or shares one.", "guest's nearest atoms' distances, Å": {"Si": [2.15, 2.39, 2.39, 2.72, 2.74], "Mo": [2.34, 2.34, 2.57]}}, "C": {"energy, eV": -0.01, "form": "The guest lies 0.73 Å from the nearest site, which is one of Si. Site with no atom of its own within 0.7 Å: Si (0.7 Å from the guest). An atom of Si (2.1 Å from the guest) lies off the sites, or shares one.", "guest's nearest atoms' distances, Å": {"Si": [2.08, 2.32, 2.32, 2.64], "Mo": [2.35, 2.35, 2.53]}}}, "hops": [{"from": "B", "to": "A", "top, eV": null, "note": "No saddle was shown to join these forms. The path is a learned potential's or a straight one, which DFT checked only by single points."}, {"from": "A", "to": "B", "top, eV": null, "note": "No saddle was shown to join these forms. The path is a learned potential's or a straight one, which DFT checked only by single points."}, {"from": "C", "to": "C", "in which": "the guest moves 2.91 Å, an atom of Si moves 1.39 Å and an atom of Si moves 1.39 Å", "top, eV": 1.25}]}, "notes_on_the_results": {"doubts": ["Vacancies' energies converge slowly with the cell's size in MoSi₂ and WSi₂. "]}, "run_times": ["a perfect crystal, relaxed in r²SCAN in VASP, 4 runs (1 to 3 atoms): 74 to 603 s each on 32 vCPUs (AMD EPYC, Intel Xeon).", "a perfect crystal, relaxed in PBEsol in VASP, 3 runs (1 to 3 atoms): 35 to 330 s each on 32 vCPUs (AMD EPYC).", "a perfect crystal, relaxed in RPBE in VASP, 3 runs (1 to 3 atoms): 33 to 336 s each on 32 vCPUs (AMD EPYC, Intel Xeon).", "a perfect crystal, relaxed in r²SCAN+rVV10 in VASP, 3 runs (1 to 3 atoms): 50 to 656 s each on 32 vCPUs (AMD EPYC).", "a reference gas, relaxed in r²SCAN in VASP, with its vibrations, 3 runs (2 to 4 atoms): 186 to 377 s each on 16 vCPUs (AMD EPYC).", "a reference gas, relaxed in PBEsol in VASP, with its vibrations, 3 runs (2 to 4 atoms): 65 to 195 s each on 16 vCPUs (AMD EPYC, Intel Xeon).", "a reference gas, relaxed in RPBE in VASP, with its vibrations, 3 runs (2 to 4 atoms): 90 to 153 s each on 16 vCPUs (AMD EPYC).", "a reference gas, relaxed in r²SCAN+rVV10 in VASP, with its vibrations, 3 runs (2 to 4 atoms): 446 to 859 s each on 16 vCPUs (AMD EPYC).", "single points in r²SCAN and r²SCAN+rVV10 in VASP, with Bader charges by critic2, and r²SCAN's levels on the fine mesh, 6 runs (192 to 193 atoms): 5,466 to 14,544 s each on 32 vCPUs (AMD EPYC, Intel Xeon).", "a PBEsol single point in VASP, on the coarse mesh, 6 runs (192 to 193 atoms): 1,407 to 3,229 s each on 16 vCPUs (AMD EPYC, Intel Xeon).", "a RPBE single point in VASP, on the coarse mesh, 6 runs (192 to 193 atoms): 1,676 to 2,448 s each on 16 vCPUs (AMD EPYC, Intel Xeon).", "a search for forms and paths with the learned potential PET-OMat-S 1.0, which only proposes structures (193 atoms): 1,111 s on 8 vCPUs (AMD EPYC).", "a search for forms and paths with the learned potential PET-MAD-S 1.6, which only proposes structures (193 atoms): 1,190 s on 8 vCPUs (AMD EPYC).", "the choice of the next runs, with any further paths from the learned potential PET-OMat-S 1.0, 4 runs: 1 to 235 s each on 4 vCPUs (AMD EPYC, Intel Xeon).", "a r²SCAN single point in VASP, to screen a proposed structure, 17 runs (193 atoms): 1,429 to 3,395 s each on 16 vCPUs (AMD EPYC, Intel Xeon).", "a r²SCAN relaxation in VASP, with the guest's force constants, 2 runs (193 atoms): 5,684 to 9,295 s each on 32 vCPUs (AMD EPYC).", "a r²SCAN search for a saddle in VASP, with the guest's force constants and a descent to its ends, 3 runs (193 atoms): 19,169 to 25,756 s each on 32 vCPUs (AMD EPYC).", "PBEsol single points in VASP, with and without spin, 2 runs (193 atoms): 4,438 to 6,694 s each on 16 vCPUs (AMD EPYC, Intel Xeon)."]}